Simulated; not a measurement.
{"formula": "Ba4BiSbO8", "space_group": "Cmmm", "property": "phonon spectrum", "method": {"name": "harmonic phonons by finite displacements in r²SCAN", "program": "Our DFT code for the forces and phonopy 4.13 for the interpolation, with our own scripts for the force constants and sums", "known_error": "In our tests of r²SCAN, 11 of 136 crystals with a measured structure had an imaginary mode, and in 7 crystals whose lowest mode was at 20i to 73i cm⁻¹, VASP's lay within 9 cm⁻¹ of it."}, "notes": ["The force constants are from frozen waves at 6 distinct wavevectors, on a superlattice that is at least 12 Å across.", "The LO–TO splitting is from Born charges and ε∞ found by perturbation theory in our DFT code with r²SCAN.", "The zone's boundary is listed only where a wave doubles the cell.", "The dispersion's lines are in the reciprocal axes of the conventional cell, and run from Γ up to the wave that doubles the primitive cell. A point with * is interpolated, which is least sure for the lowest branches, and can make a real mode imaginary. At ζ = 0 the longitudinal modes have their shift for that direction.", "A negative frequency is an imaginary one.", "Wavevectors q are in the reciprocal axes of the conventional cell. After ≡ comes the shortest equivalent one.", "The vibrations are calculated without spin–orbit coupling, which can shift them with such heavy atoms.", "The remaining notes are on the crystal's structure and ground state.", "With spin–orbit coupling a gap in r²SCAN is usually too narrow, so it needn't be nearer the real one than the gap without."], "caution": "Some of these results are doubtful; see the notes after them.", "structure": {"cell": {"a": 6.031, "b": 13.495, "c": 6.089}, "sites": [["Ba", "4i", 0, 0.355, 0], ["Ba", "4j", 0, 0.1482, 0.5], ["Bi", "2a", 0, 0, 0], ["Sb", "2c", 0.5, 0, 0.5], ["O", "4i", 0, 0.1721, 0], ["O", "4j", 0, 0.3488, 0.5], ["O", "8o", 0.2647, 0, 0.2723]], "relaxed_in": "r²SCAN", "starting_structure": "a guess, made by putting other elements into another crystal's structure, and relaxing or resizing it with learned potentials"}, "values": {"has_imaginary_modes": true, "most_imaginary_frequency_cm-1": -84, "most_imaginary_at": "Γ", "highest_frequency_cm-1": 696, "optical_frequencies_at_gamma_cm-1": [-84, -62, -56, 45, 72, 75, 78, 92, 95, 97, 100, 109, 117, 129, 137, 138, 142, 152, 156, 156, 157, 182, 231, 233, 238, 286, 329, 329, 332, 335, 351, 361, 456, 488, 507, 542, 549, 570, 694], "frequencies_at_zone_boundary_cm-1": {"q = (1, 0, 0) ≡ (0, 1, 0)": [-82, -61, -45, 34, 47, 64, 64, 68, 78, 86, 94, 97, 100, 107, 112, 117, 118, 128, 132, 138, 146, 155, 161, 169, 172, 230, 237, 240, 305, 326, 331, 332, 334, 363, 431, 456, 525, 542, 549, 570, 570, 694], "q = (1/2, 1/2, 0)": [-70, -46, 40, 60, 62, 70, 73, 74, 81, 82, 100, 103, 113, 118, 120, 123, 124, 134, 144, 150, 163, 164, 174, 176, 200, 223, 249, 257, 302, 324, 332, 333, 357, 389, 391, 450, 459, 470, 503, 613, 655, 695], "q = (0, 0, 1/2)": [-49, 44, 48, 52, 64, 64, 71, 73, 73, 75, 80, 85, 103, 112, 124, 129, 135, 142, 147, 151, 152, 170, 172, 196, 199, 227, 246, 250, 287, 323, 326, 334, 350, 367, 392, 443, 473, 476, 488, 620, 658, 694], "q = (1, 0, 1/2) ≡ (0, 1, 1/2)": [17, 33, 38, 48, 67, 69, 81, 84, 88, 90, 97, 99, 104, 107, 120, 121, 121, 131, 133, 143, 154, 173, 174, 182, 190, 238, 246, 246, 306, 328, 331, 346, 352, 365, 408, 438, 443, 485, 506, 620, 655, 690], "q = (1/2, 1/2, 1/2)": [42, 62, 65, 65, 73, 73, 76, 78, 78, 86, 88, 90, 99, 100, 130, 135, 136, 138, 151, 157, 162, 166, 173, 175, 193, 235, 239, 252, 295, 315, 326, 358, 365, 376, 408, 461, 472, 499, 538, 552, 668, 674]}, "dispersion_cm-1": {"(ζ, 0, 0)": {"ζ = 0": [-84, -62, -32, 0, 0, 0, 45, 72, 75, 80, 92, 95, 97, 100, 117, 122, 129, 137, 138, 142, 152, 156, 157, 182, 218, 233, 238, 248, 286, 329, 332, 335, 351, 361, 387, 456, 488, 507, 542, 570, 643, 694], "ζ = 1/2*": [-69, -48, 40, 59, 62, 72, 74, 81, 84, 86, 91, 99, 106, 111, 113, 125, 140, 144, 147, 149, 154, 160, 172, 189, 202, 224, 248, 258, 302, 324, 332, 337, 351, 379, 385, 450, 460, 481, 499, 613, 656, 695], "ζ = 1": [-82, -61, -45, 34, 47, 64, 64, 68, 78, 86, 94, 97, 100, 107, 112, 117, 118, 128, 132, 138, 146, 155, 161, 169, 172, 230, 237, 240, 305, 326, 331, 332, 334, 363, 431, 456, 525, 542, 549, 570, 570, 694]}, "(0, ζ, 0)": {"ζ = 0": [-84, -62, -56, 0, 0, 0, 45, 72, 75, 78, 93, 95, 97, 100, 109, 117, 131, 137, 138, 152, 156, 156, 157, 161, 182, 231, 233, 238, 329, 329, 332, 335, 351, 361, 440, 456, 507, 542, 549, 570, 578, 694], "ζ = 1/4*": [-85, -59, -55, 14, 15, 31, 46, 71, 74, 80, 90, 96, 97, 104, 108, 114, 130, 135, 140, 147, 151, 156, 160, 164, 181, 232, 233, 238, 329, 329, 332, 335, 337, 371, 441, 451, 509, 542, 549, 570, 578, 694], "ζ = 1/2*": [-84, -56, -53, 25, 30, 52, 60, 69, 72, 84, 86, 97, 103, 106, 108, 108, 127, 131, 139, 143, 146, 155, 161, 168, 177, 231, 236, 238, 320, 327, 329, 333, 335, 375, 438, 449, 515, 542, 549, 570, 576, 694], "ζ = 1": [-82, -61, -45, 34, 47, 64, 64, 68, 78, 86, 94, 97, 100, 107, 112, 117, 118, 128, 132, 138, 146, 155, 161, 169, 172, 230, 237, 240, 305, 326, 331, 332, 334, 363, 431, 456, 525, 542, 549, 570, 570, 694]}, "(0, 0, ζ)": {"ζ = 0": [-84, -56, -20, 0, 0, 0, 45, 72, 75, 78, 92, 97, 100, 103, 109, 117, 129, 137, 141, 142, 152, 156, 156, 182, 213, 231, 238, 256, 286, 329, 332, 335, 351, 361, 381, 456, 488, 507, 549, 570, 640, 694], "ζ = 1/4*": [-52, -42, 32, 36, 49, 53, 65, 71, 71, 75, 87, 90, 98, 107, 120, 124, 125, 133, 146, 147, 157, 163, 167, 175, 216, 229, 244, 250, 286, 327, 327, 335, 355, 359, 387, 461, 485, 488, 495, 607, 649, 694], "ζ = 1/2": [-49, 44, 48, 52, 64, 64, 71, 73, 73, 75, 80, 85, 103, 112, 124, 129, 135, 142, 147, 151, 152, 170, 172, 196, 199, 227, 246, 250, 287, 323, 326, 334, 350, 367, 392, 443, 473, 476, 488, 620, 658, 694]}}, "density_of_states": {"bin_width_cm-1": 40, "percent_of_modes": [2, 15, 16, 14, 9, 3, 4, 3, 9, 4, 1, 4, 4, 2, 1, 1, 2, 2], "percent_imaginary": 2.8}, "mean_frequency_cm-1": null, "zero_point_energy_meV_per_atom": null, "vibrational_entropy_J_per_K_mol_atoms": null, "isochoric_heat_capacity_J_per_K_mol_atoms": null}, "ground_state": {"method": "r²SCAN", "program": "our DFT code", "energy_above_hull_meV_per_atom": 5, "magnetic_order": "none"}, "notes_on_the_results": {"notes": ["There are imaginary modes at 4 of the 6 wavevectors that were calculated. The lowest calculated mode is 84i cm⁻¹ at Γ. It has 77% of its kinetic energy on O and 23% on Ba, and moves the atoms mostly along c. O moves furthest. So the crystal would distort at 0 K, unless zero-point motion prevents it. Heat can make such a structure stable, which harmonic phonons can't show.", "The optical frequencies at Γ are without the shift of the longitudinal modes, which takes none above the highest.", "The sums over the modes don't count as values, since they need every mode to be real. With every imaginary mode, which is 2.8% of all, taken as a real one of the same size, the sums over the zone give a mean frequency of 231 cm⁻¹, a zero-point energy of 42.9 meV per atom, and at 298 K an entropy of 31.9 and a heat capacity of 21.8 J/(K·mol of atoms). The lowest gap in the spectrum runs from 258 to 286 cm⁻¹.", "The remaining notes are on the crystal's structure and ground state.", "Without spin–orbit coupling, a wide gap in r²SCAN of an oxide of Bi is typically within about 10% of the measured edge of absorption."]}, "run_times": {"this_property": ["Our DFT code, r²SCAN single point, 65 runs: from 10 s (14 atoms, 128 k-points) to 33 s (28 atoms, 64 k-points) on 16 vCPUs (AMD EPYC), summing to 23 min.", "Our DFT code, r²SCAN DFPT permittivity and Born charges with their ground state (14 atoms, 72 k-points, further k-points of its own for the field's response): 15 s on 16 vCPUs (AMD EPYC).", "phonopy, phonon spectrum and thermal properties from given force constants (14 atoms): 3 s on 4 vCPUs (AMD EPYC).", "phonopy, phonon density of states from given force constants (14 atoms): 2 s on 4 vCPUs (AMD EPYC).", "phonopy, phonon dispersion from given force constants (14 atoms): 1 s on 4 vCPUs (AMD EPYC).", "Together these used 6.2 vCPU-hours."]}}